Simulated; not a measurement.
{"series": "Adsorption of SiMe3(NMe2) on H-ended (100) faces", "what_changes": "the semiconductor", "about": "These values are gathered from the members' own records, and the series may have further members that aren't given here. A pair of members is compared in the methods that have both. The methods disagree on it if two put it in opposite orders, each by more than any stated margin, and it's otherwise too close to tell if one is within that margin. Signs are counted likewise. A percentage is null where the mean size is within the margin. Agreement between methods doesn't show that they're right.", "quantities": [{"quantity": "adsorption energy, in eV", "methods_and_checks": ["Plane-wave PAW DFT, with one adsorbate in a periodic slab's cell. A learned potential proposed the poses, r²SCAN+rVV10 relaxed the best, and the other functionals took its lowest structure, which they relaxed again on metals and left as it was elsewhere, so another form may be lower in them. Each value is for the lowest structure found in which the adsorbate stays whole, counted from the clean slab and the free adsorbate, and is negative for binding. A member that reacted in every start, or in effect in its lowest structure, is missing. Reactions weren't searched for and no barrier was calculated, so a member with no remark on a lower product may be only metastable too. Members can also differ in their cell, as each one's coverage shows, and unlike surfaces in their slab's thickness and in how fully they're ended."], "members": [{"member": "diamond(100)-(2×1), with one H on each dimer atom", "note": "1.0 per nm²; no bond to the surface; its class is unchecked against measurements", "r²SCAN+rVV10": -0.53, "rev-vdW-DF2": -0.46, "RPBE-D3": -0.51, "HSE06-D3": -0.55, "ωB97M-V": -0.65}, {"member": "Si(100)-(2×1), with one H on each dimer atom", "note": "0.8 per nm²; no bond to the surface; its class is unchecked against measurements", "r²SCAN+rVV10": -0.45, "rev-vdW-DF2": -0.45, "RPBE-D3": -0.41, "HSE06-D3": -0.55, "ωB97M-V": -0.53}, {"member": "Si₀.₅Ge₀.₅(100)-(2×1), with one H on each dimer atom", "note": "0.8 per nm²; no bond to the surface; its class is unchecked against measurements", "r²SCAN+rVV10": -0.47, "rev-vdW-DF2": -0.46, "RPBE-D3": -0.46, "HSE06-D3": -0.59, "ωB97M-V": -0.54}, {"member": "Ge(100)-(2×1), with one H on each dimer atom", "note": "0.8 per nm²; no bond to the surface; its class is unchecked against measurements", "r²SCAN+rVV10": -0.47, "rev-vdW-DF2": -0.44, "RPBE-D3": -0.45, "HSE06-D3": -0.59, "ωB97M-V": -0.53}, {"member": "GaAs(100)-(2×2), ending in As dimers with one H each", "note": "0.8 per nm²; no bond to the surface; the search also met a lower product of a reaction, at -0.79 eV in r²SCAN+rVV10; its class is unchecked against measurements", "r²SCAN+rVV10": -0.64, "rev-vdW-DF2": -0.58, "RPBE-D3": -0.62, "HSE06-D3": -0.81, "ωB97M-V": -0.64}, {"member": "InP(100)-(2×2), ending in P dimers with one H each", "note": "0.7 per nm²; no bond to the surface; its class is unchecked against measurements", "r²SCAN+rVV10": -0.68, "rev-vdW-DF2": -0.63, "RPBE-D3": -0.65, "HSE06-D3": -0.84, "ωB97M-V": -0.74}], "agreement": {"margin": 0.05, "all methods": {"on_each_member's_sign": {"agree": 6, "disagree": 0}, "on_each_pair's_order": {"agree": 7, "disagree": 0, "too_close_to_tell": 8}}, "rev-vdW-DF2 against r²SCAN+rVV10": {"on_each_member's_sign": {"agree": 6, "disagree": 0}, "on_each_pair's_order": {"agree": 8, "disagree": 0, "too_close_to_tell": 7}, "mean_difference": 0.0367, "mean_absolute_difference_as_percent_of_the_mean_size": 6.8, "mean_absolute_difference_in_changes_between_members_as_percent_of_their_mean_size": 30.2}, "RPBE-D3 against r²SCAN+rVV10": {"on_each_member's_sign": {"agree": 6, "disagree": 0}, "on_each_pair's_order": {"agree": 10, "disagree": 0, "too_close_to_tell": 5}, "mean_difference": 0.0233, "mean_absolute_difference_as_percent_of_the_mean_size": 4.3, "mean_absolute_difference_in_changes_between_members_as_percent_of_their_mean_size": 10.5}, "HSE06-D3 against r²SCAN+rVV10": {"on_each_member's_sign": {"agree": 6, "disagree": 0}, "on_each_pair's_order": {"agree": 8, "disagree": 0, "too_close_to_tell": 7}, "mean_difference": -0.115, "mean_absolute_difference_as_percent_of_the_mean_size": 21.3, "mean_absolute_difference_in_changes_between_members_as_percent_of_their_mean_size": 54.1}, "ωB97M-V against r²SCAN+rVV10": {"on_each_member's_sign": {"agree": 6, "disagree": 0}, "on_each_pair's_order": {"agree": 10, "disagree": 0, "too_close_to_tell": 5}, "mean_difference": -0.065, "mean_absolute_difference_as_percent_of_the_mean_size": 12.0, "mean_absolute_difference_in_changes_between_members_as_percent_of_their_mean_size": 39.0}}}]}